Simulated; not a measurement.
{"formula": "Sr4Pt9Al13", "space_group": "P-6m2", "property": "plasma frequency and Fermi velocity", "method": {"name": "r²SCAN", "program": "The DFT code and BoltzTraP2 26.3.1", "known_error": "In our tests on 28 metals, its plasma frequencies missed the measured ones by 13% in the median and were mostly too high, most of all in the magnets Fe and FeSn, at 1.7 and 2.6 times the measured."}, "notes": ["BoltzTraP2 interpolated the bands from 304 irreducible k-points. The sums over the Fermi surface are at 300 K, without spin–orbit coupling. The plasma frequency is Drude's, unscreened. All electrons are taken to have one mean free path λ, which isn't calculated. Correlations that make electrons heavier are left out."], "structure": {"cell": {"a": 11.551, "c": 4.207}, "sites": [["Sr", "1a", 0, 0, 0], ["Sr", "3k", 0.463, 0.537, 0.5], ["Pt", "3j", 0.2072, 0.7928, 0], ["Pt", "3j", 0.5846, 0.4154, 0], ["Pt", "3k", 0.8726, 0.1274, 0.5], ["Al", "1c", "1/3", "2/3", 0], ["Al", "3k", 0.1351, 0.8649, 0.5], ["Al", "3k", 0.748, 0.252, 0.5], ["Al", "6l", 0.326, 0.0452, 0]], "relaxed_in": "r²SCAN", "starting_structure": "a guess, made by putting other elements into another crystal's structure, and relaxing or resizing it with learned potentials"}, "values": {"plasma_frequency_eV": 3.77, "rms_fermi_velocity_1e5_m_per_s": 5.1, "resistivity_times_mean_free_path_1e-16_ohm_m2": 19.0, "lowest_plasma_frequency_eV": 2.25, "highest_plasma_frequency_eV": 5.69, "resistivity_times_mean_free_path_along_best_axis_1e-16_ohm_m2": 8.73, "resistivity_times_mean_free_path_along_worst_axis_1e-16_ohm_m2": 46.3}, "ground_state": {"method": "r²SCAN", "program": "dft", "energy_above_hull_meV_per_atom": 0, "magnetic_order": "none"}, "notes_on_the_results": {"notes": ["The plasma frequency is 2.25 eV in the ab plane and 5.69 along c, with a root mean square of 3.77. On their own k-mesh, these sums have 0.39 states per eV and atom at the Fermi level.", "The resistivity times λ is 46.3 × 10⁻¹⁶ Ω m² in the ab plane and 8.73 along c, with a harmonic mean of 19.0."]}, "run_times": {"this_property": ["r²SCAN single point with band energies, 7 runs (26 atoms, 160 k-points): from 23 s (bands at 24 k-points) to 1.8 min (bands at 320 k-points) on 16 vCPUs (AMD EPYC), summing to 7.7 min.", "BoltzTraP2, band interpolation and Boltzmann transport, 4 runs (26 atoms): from 3 s (15 bands, 24 irreducible k-points) to 4 s (18 bands, 304 irreducible k-points) on 4 vCPUs (AMD EPYC), summing to 13 s.", "Together these used 2.1 vCPU-hours."]}}